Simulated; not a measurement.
{"what": "One Ar atom of 50 eV hits bare monoclinic HfO₂(-111), at 30° from the normal, as an ion from a plasma would", "aimed_at": "point 1 of an evenly scattered sequence, travelling at 198° from the x axis", "series": "Other records change one of the energy, the projectile, the angle, the aim and the surface.", "method": "Born–Oppenheimer dynamics on r²SCAN forces from plane-wave PAW DFT in VASP, at a cutoff of 400 eV, with the PAW files O_GW_new, Hf_sv_GW and Ar_GW, the Γ point, Gaussian smearing of 0.08 eV and no dipole correction. Our script moved the atoms by velocity Verlet, with a varying time step. The slab was relaxed in r²SCAN, to forces of 0.03 eV/Å, and starts at rest, with no thermal or zero-point motion. The Ar arrives as a neutral atom with 50 eV far from the surface, and stands for an ion that has been neutralised on its way in. The atoms at the slab's back are on weak springs, with friction and a mass of at least 16 daltons, so that they take up the shock as a deep solid would. Atoms over 4.6 Å to the side of the first contact have a weaker friction, which takes up what would have spread sideways, unless the projectile has touched them or they're off their sites. Spin-polarised states are tried as atoms come loose. They're also tried every 70 steps while a bond is broken. If a trial's state is lower, and the atom or group that gains the moment is loose, that gets the difference back as motion, having been pulled back by too high a state. Otherwise the difference is lost. Whatever comes clear of the slab is taken out of the cell, and its energy is corrected for the rest of its way by calculating it and the slab apart. The run ends 60 fs after the last atom had 1 eV or was on its way out, or at a limit of time or steps. It goes on for up to 510 fs after the hardest collision while a halogen, or a projectile heavier than He, is driven in and most of the energy is potential, since it may then rebound. If a bond has changed, an atom other than H is over 2 Å from its place, or the slab has gained or lost an atom, it's then relaxed with its back held, which is a sudden quench.", "surface": "The slab was cut from the bulk crystal, with 3 trilayers, of which the lowest is held. Its back is bare and relaxed. For this impact it was thickened by 3.2 Å of its crystal. The cell is Hf₄₈O₉₆, over 131 Å², and 12.0 Å thick. Here only 27 atoms count as its back, and the rest are free.", "known_errors": "This is one trajectory, and no yield or mean. The first collision changes smoothly with the aim and the energy, but what leaves and what damage stays can change wholly with a shift of a few tenths of an Å, as a real surface's vibrations would bring. The surface is undamaged, where one under a plasma is soon disordered. The electrons stay in their ground state, so an ion's neutralisation energy and any heating of the electrons are left out. Along the part of its path that lies no more than 1 Å outside the slab, Lindhard and Scharff's formula puts the projectile's loss to them at 2.0 eV (4% of its energy), which is only a rough guide for so slow an atom, and ignores the slab's gap, which should lessen it. The usual cells' sizes and frictions were tested with the learned potential NEP89 and a ZBL repulsion, on 780 impacts of Ar at 25 to 75 eV on 13 surfaces, against cells of about 800 to 1,500 atoms, which for the amorphous ones were wider but no deeper. The projectile's fate was the same in 97%, and the energy that it kept differed by a mean 0.4% of the impact's. Where either cell lost an atom off its top, both lost as many in about 70%. The counts of broken bonds differed by 28% of their mean. This sort of impact hasn't been checked against measurements.", "depths": "Depths count down from the host's top, which is the highest atom of its own elements in the slab at rest, outside any loose molecule, and are negative above that. Bonds are judged by distance.", "first_atoms_near_the_line_of_flight_in_r²SCAN": [{"atom": "Hf", "depth_Å": 1.18, "off_the_line_by_Å": 0.55, "bonded_to": "6 O", "its_shortest_bond_Å": 2.0, "Bader_charge_e": 2.62}, {"atom": "O", "depth_Å": 0.56, "off_the_line_by_Å": 1.68, "bonded_to": "3 Hf", "its_shortest_bond_Å": 2.11, "Bader_charge_e": -1.35}, {"atom": "O", "depth_Å": 1.97, "off_the_line_by_Å": 1.06, "bonded_to": "4 Hf", "its_shortest_bond_Å": 2.11, "Bader_charge_e": -1.35}, {"atom": "O", "depth_Å": 3.14, "off_the_line_by_Å": 1.47, "bonded_to": "3 Hf", "its_shortest_bond_Å": 2.0, "Bader_charge_e": -1.28}], "outcome_in_r²SCAN": "The Ar is reflected, and keeps 23.87 eV (47.7% of its energy). Nothing else leaves within 323 fs. Once relaxed, atoms of the slab that have moved by over 1 Å: 1 Hf (it began 1.2 Å beneath the host's top). The furthest move is 2.04 Å. Bonds between its remaining atoms that are broken: 3 Hf–O. New ones: 3 Hf–O (2.24 to 2.35 Å).", "the_trajectory_in_r²SCAN": {"fs": 323, "steps": 150, "the_projectile's_greatest_depth_Å": -0.03, "its_closest_approaches_Å": {"Hf": 1.41, "O": 1.86}, "what_came_clear": [{"what": "Ar", "through": "the top", "clear_after_fs": 67, "kinetic_energy_far_away_eV": 23.87, "degrees_from_the_normal": 34, "turned_by_degrees": 126, "cost_of_the_rest_of_its_way_when_taken_out_eV": 0.02}], "greatest_kinetic_energy_of_one_of_the_slab's_atoms_eV": {"O": {"in_the_trajectory": 2.23, "from_a_head-on_collision_of_two_free_atoms": 40.84}, "Hf": {"in_the_trajectory": 19.18, "from_a_head-on_collision_of_two_free_atoms": 29.89}}, "where_the_energy_is_at_the_end_eV": {"the_motion_of_all_that_left": 23.87, "the_motion_of_all_that_stayed": 7.39, "potential_energy": 12.6, "taken_up_by_friction": 6.75, "lost_by_the_total's_error": -0.61}, "some_steps": {"columns": ["fs", "the projectile's depth, Å", "its kinetic energy, eV", "its nearest atom, Å", "the slab's kinetic energy, eV", "the potential energy, eV"], "rows": [[0.8, -2.73, 50.03, "O 3.42", 0.0, -0.03], [5.0, -2.16, 50.04, "O 3.12", 0.0, -0.04], [9.2, -1.6, 49.94, "O 2.93", 0.0, 0.07], [13.4, -1.04, 49.04, "Hf 2.46", 0.01, 0.94], [17.7, -0.49, 41.44, "Hf 1.84", 0.16, 8.3], [22.9, -0.05, 7.63, "Hf 1.41", 5.7, 37.02], [24.9, -0.05, 8.16, "Hf 1.48", 12.59, 29.35], [31.4, -0.46, 22.26, "O 1.99", 21.9, 6.02], [37.6, -0.98, 23.29, "O 2.36", 19.68, 7.28], [43.7, -1.51, 23.67, "O 2.72", 17.12, 9.45], [55.8, -2.59, 23.87, "O 3.23", 14.91, 11.41], [61.8, -3.13, 23.89, "O 3.49", 14.5, 11.79], [102.5, null, null, null, 10.47, 15.54], [311.0, null, null, null, 8.18, 12.18]]}}, "the_hardest_collision": {"about": "The step with the greatest force on the projectile, before anything had left. Its potential energy counts from the slab at rest and the projectile far away, and is a single point in each method on r²SCAN's structures.", "fs": 22.9, "depth_Å": -0.05, "nearest_atom": "Hf", "distance_Å": 1.41, "r²SCAN_force_eV_per_Å": 128.6, "the_projectile's_kinetic_energy_eV": 7.63, "potential_energy_eV": {"r²SCAN": 37.02, "r²SCAN+rVV10": 36.83, "PBEsol": 35.92, "RPBE": 37.85}, "the_methods'_spread": "1.93 eV, which is 4% of the impact's energy"}, "afterwards": {"about": "The slab was relaxed in r²SCAN to forces of 0.04 eV/Å, which can leave a few tenths of an eV of strain. The lasting energy is that of this slab, and of each atom or group that was taken out, relaxed and at rest, over the untouched slab's and the free projectile's. The other methods' are single points on r²SCAN's structures. Each atom's places are those of its periodic image that began nearest the first contact, which needn't be the one that was pushed.", "lasting_energy_eV (negative is downhill)": {"r²SCAN": 3.87, "r²SCAN+rVV10": 3.98, "PBEsol": 3.62, "RPBE": 3.21}, "methods_on_its_sign": "they agree", "starting_places_with_no_like_atom_within_1_Å": "1 Hf", "the_furthest_moves_of_over_1_Å": ["Hf from -1.30 -0.92 -1.18 to -2.10 -2.51 -2.15"]}, "starting_structure": {"about": "36 atoms at and beneath the first contact, relaxed in r²SCAN. All places are in Cartesian Å, with x and y from the aim, and z from the host's top. The line of flight crosses x = y = 0 at z = 2.00.", "cell": [[11.87, 0.0, 0.0], [-4.945, 11.033, 0.0], [0.0, 0.0, 26.0]], "r²SCAN_gap_on_these_k-points_eV": 4.42, "atoms": ["O 0.83 2.14 0.00", "O 0.17 -5.21 0.00", "O -2.49 -2.45 -0.44", "O 3.78 1.22 -0.44", "O -1.83 4.90 -0.44", "O -1.90 1.15 -0.56", "O 3.71 -2.53 -0.56", "Hf -0.69 3.01 -0.90", "Hf -1.35 -4.34 -0.90", "Hf 4.92 -0.66 -0.90", "O -0.06 -2.66 -0.96", "O 0.60 4.69 -0.96", "O 0.72 -0.34 -1.17", "Hf -1.30 -0.92 -1.18", "Hf 1.92 1.33 -1.43", "Hf -4.34 -2.35 -1.43", "Hf 1.85 -2.13 -1.48", "Hf -3.76 1.55 -1.48", "O -3.33 -0.46 -1.97", "O 2.93 3.22 -1.97", "O 2.27 -4.14 -1.97", "O 3.08 -0.56 -2.18", "O -2.53 3.12 -2.18", "O 0.24 2.26 -2.50", "O -0.42 -5.10 -2.50", "O -1.24 -1.28 -3.14", "O 1.46 -2.20 -3.54", "O -4.14 1.48 -3.54", "O 2.26 1.37 -3.76", "Hf -2.99 -0.39 -4.08", "O -1.72 1.22 -4.22", "Hf 2.77 -0.61 -4.30", "Hf 0.22 1.81 -4.49", "Hf -0.30 -2.14 -4.77", "O 0.70 -0.19 -5.07", "O -1.97 -1.20 -5.65"]}, "run_times": ["r²SCAN relaxation in VASP (144 atoms): 2,528 s on 32 vCPUs (Intel Xeon).", "single points of a free atom or molecule in VASP, in several spin states (r²SCAN) (1 atoms): 32 s on 16 vCPUs (AMD EPYC).", "a leg of a r²SCAN trajectory in VASP, 3 runs (145 atoms): 4,194 to 7,333 s each on 32 vCPUs (Intel Xeon).", "r²SCAN relaxation in VASP, after an impact (144 atoms): 3,148 s on 32 vCPUs (AMD EPYC).", "single points in VASP (r²SCAN, r²SCAN+rVV10, PBEsol, RPBE), 3 runs (144 to 145 atoms): 437 to 2,350 s each on 32 vCPUs (AMD EPYC, Intel Xeon).", "single points of a free atom or molecule in VASP, in several spin states (r²SCAN, r²SCAN+rVV10, PBEsol, RPBE) (1 atoms): 54 s on 16 vCPUs (AMD EPYC).", "r²SCAN single point in VASP, with Bader's charges by critic2 (144 atoms): 340 s on 32 vCPUs (Intel Xeon)."]}